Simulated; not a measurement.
{"material": "I-4 ZnAl₂Te₄(100) on F-43m ZnTe(100)", "family": "junctions of semiconductors and insulators", "design": {"substrate": "ZnTe", "film": "ZnAl2Te4", "fit": 1}, "method": "One abrupt interface between two stoichiometric slabs in vacuum, at 0 K, with the film strained to the substrate. Indices are on the axes of each space group's standard setting. Each crystal was relaxed beforehand in r²SCAN+rVV10 in VASP. The learned potential PET-MAD ranked its faces and endings, and with D3 chose the arrangement, and but for magnetic metals and some other magnets set the film's thinning and inner displacements and each slab's far face, which DFT holds as they are. r²SCAN+rVV10 in our DFT code (PAW, 480 eV, dipole correction) relaxed up to 6 Å on each side of the interface, and the same atoms of each slab alone, for up to three pairs of endings. The values are those of the pair with the highest work of separation less the cost of its two cuts, which is the potential's less what the bare slabs gain in DFT. Band edges are those of the unstrained bulk crystals in HSE06, plus any spin–orbit shift from r²SCAN in VASP, lined up by the atoms' potentials in each slab's middle, and followed to the interface along any field there.", "check_against_measurements": {"summary": "The valence offsets were compared with published measurements on 103 pairs, whatever face was measured, and the conduction offsets on 40, many of them derived from measured gaps. They were 0.91 and 0.93 eV off (root mean square). Half of the valence offsets were within 0.38 eV, but 19 missed by over 1 eV, and the worst by 3.9 eV. Sorted afterwards, those with a face that is said to be made neutral by a partly filled plane, or with a warning of a field, did no better than predicting no change, and those with a gap of over 6 eV were about 1.2 eV off. The work and the dipole are unchecked. About a fifth of the library was added after this comparison: most of its magnets, ordered alloys and semimetals, every crystal of over 24 atoms, and those with Pr, Nd or a noble gas.", "properties": {"valence offset": {"bar": "missed, with a mean error in a change of 0.92 eV, against a bar of 0.35 and 1.76 for predicting no change", "least_change_taken_as_resolved": "0.95 eV"}, "conduction offset": {"bar": "missed, with a mean error in a change of 0.70 eV, against a bar of 0.35 and 1.42 for predicting no change", "least_change_taken_as_resolved": "0.95 eV"}}}, "known_limit": "Our DFT code often warns that a k-mesh, which is shifted off Γ, lacks the crystal's symmetry. For 107 bulk crystals with that warning, the HSE06 gaps were within 0.1 eV of VASP's. Its effect on the slabs is untested.", "warnings": ["Nothing tests how far the two crystals would react in time, or whether this interface could be grown. Other faces, endings or oxygen contents can give very different values."], "caution": "Some of these results are doubtful; see the notes after them.", "substrate": {"formula": "ZnTe", "space_group": "F-43m", "lattice_lengths_A": [6.085, 6.085, 6.085], "face": "(100)", "cells_in_the_ending": 2, "outer_planes_before_relaxing": "Te, Zn₂ at 1.5 Å", "on_the_relaxed_bare_face": "each element's outermost atom lies at a depth of 0.0 Å for Te and 1.9 Å for Zn", "hse06_gap_eV": 2.03, "r2scan_rvv10_gap_without_spin_orbit_coupling_eV": 1.83, "spin_orbit_coupling_included": true, "bare_ionisation_energy_eV": 6.17, "bare_electron_affinity_eV": 4.14}, "film": {"formula": "ZnAl2Te4", "space_group": "I-4", "lattice_lengths_A": [6.006, 6.006, 11.836], "face": "(100)", "cells_in_the_ending": 1, "outer_planes_before_relaxing": "Te₂, ZnAl₂ at 1.6 Å (the cut goes through a plane of Te₄, and leaves it partly filled, with Te₂)", "on_the_relaxed_bare_face": "each element's outermost atom lies at a depth of 0.0 Å for Te, 1.5 Å for Al and 2.0 Å for Zn", "note": "The lattice lengths are the unstrained crystal's, and the bare levels the strained film's.", "hse06_gap_eV": 2.2, "r2scan_rvv10_gap_without_spin_orbit_coupling_eV": 2.06, "spin_orbit_coupling_included": true, "bare_ionisation_energy_eV": 6.12, "bare_electron_affinity_eV": 3.92}, "fit": "1 cell of ZnAl₂Te₄(100) on 4 of ZnTe(100), with [010] along [001], in 74.1 Å² and 90 atoms; the film is strained by +2.8% and +1.3% in the plane and −2.0% along its normal", "values": {"valence_offset_eV": -0.27, "conduction_offset_eV": -0.11, "work_of_separation_J_per_m2": 1.3, "shortest_distance_across_A": 2.58, "interface_dipole_eV": -0.32, "alignment": "between types I and II, as the two conduction edges are nearly level"}, "standard_errors": {}, "definitions": {"valence_offset_eV": "The film's valence edge less the substrate's.", "conduction_offset_eV": "The film's conduction edge less the substrate's.", "work_of_separation_J_per_m2": "The energy to part the interface into two relaxed slabs, with the film still strained.", "shortest_distance_across_A": "The shortest distance between an atom of the substrate and one of the film.", "interface_dipole_eV": "How far joining raises the film's levels against the substrate's, from where a common vacuum level puts them."}, "search": ["the learned potential PET-MAD, with D3's dispersion, relaxed 32 placings of 2 pairs of endings, and has a work of separation of 1.29 J/m² for this one", "ZnTe(100) is made neutral by a partly filled outer plane, and ends, before relaxing and in 2 cells of its face, in Te, Zn₂ at 1.5 Å", "ZnAl₂Te₄ ends, before relaxing and in one cell of its face, in Te₂, ZnAl₂ at 1.6 Å (the cut goes through a plane of Te₄, and leaves it partly filled, with Te₂)"], "other_endings": ["in the same DFT with ZnTe ending in Zn, Te₂ at 1.5 Å, which ranks 0.81 J/m² behind: valence offset −1.99 eV, conduction offset −1.83 eV, dipole −1.06 eV and work of separation 0.26 J/m², with a bare ionisation energy of 5.19 eV for ZnTe and Te–Zn nearest across (its joined cell's furthest atom, of Zn, moved 1.47 Å; less sure, for a rearranged joined cell and a rearranged bare slab)"], "bonding": "shortest distance across 2.58 Å (Zn–Te, the film's atom first); contacts within 1.17 times their covalent radii and 0.7 Å of both atoms' shortest: Zn–Te 1.4 per nm² at 2.58 Å, Al–Te 1.4 per nm² at 2.58 Å, Te–Zn 5.4 per nm² at 2.64–2.72 Å", "structure": {"cell_A": [[4.303, 4.303, 0.0], [-8.606, 8.606, 0.0], [0.0, 0.0, 50.4]], "symbols": "Te Zn Zn Te Te Zn Zn Te Te Zn Zn Te Te Zn Zn Te Te Zn Zn Te Te Zn Zn Te Te Zn Zn Te Te Zn Zn Te Te Zn Zn Te Te Zn Zn Te Te Zn Zn Te Te Zn Zn Te Te Te Zn Al Al Te Te Te Te Zn Al Al Te Te Te Te Zn Al Al Te Te Te Te Zn Al Al Te Te Te Te Zn Al Al Te Te Te Te Zn Al Al Te Te", "substrate_atoms": 48, "positions_from_the_learned_potential_A": [[0.01, 6.44, 7.02], [-1.57, 6.46, 8.94], [1.58, 6.46, 8.95], [-2.15, 4.31, 10.34], [2.15, 4.31, 10.34], [-4.3, 4.32, 11.88], [0.0, 4.28, 11.88], [0.0, 6.45, 13.39], [0.0, 2.15, 13.39], [-2.15, 6.45, 14.91], [-2.15, 2.15, 14.91], [-2.15, 4.3, 16.43], [2.15, 4.3, 16.43], [-4.3, 4.3, 17.95], [0.0, 4.3, 17.95], [0.0, 6.45, 19.48], [0.0, 2.15, 19.48], [-2.15, 6.46, 21.0], [-2.15, 2.18, 20.99], [-2.16, 4.31, 22.52], [2.14, 4.31, 22.49], [-4.31, 12.87, 23.96], [0.01, 4.43, 24.01], [-0.11, 6.47, 25.6], [-4.3, 10.74, 7.02], [-5.87, 10.76, 8.94], [-2.73, 10.77, 8.95], [-6.46, 8.62, 10.34], [-2.15, 8.61, 10.34], [-0.0, 0.02, 11.88], [-4.3, 8.58, 11.88], [-4.3, 10.76, 13.39], [-4.3, 6.45, 13.39], [2.15, 2.15, 14.91], [-6.45, 6.45, 14.91], [-6.45, 8.61, 16.43], [-2.15, 8.61, 16.43], [-8.61, 8.61, 17.95], [-4.3, 8.61, 17.95], [-4.3, 10.76, 19.48], [-4.3, 6.45, 19.48], [-6.45, 10.75, 20.98], [-2.15, 10.73, 20.99], [-6.46, 8.6, 22.49], [-2.15, 8.6, 22.52], [-4.31, 4.35, 24.09], [-4.33, 8.46, 24.03], [-4.16, 6.45, 25.61], [0.04, 6.48, 43.38], [-4.35, 6.42, 43.29], [-0.09, 4.97, 41.38], [-4.23, 7.95, 41.3], [0.02, 8.53, 41.88], [-6.55, 8.64, 40.36], [2.25, 4.3, 40.33], [-2.04, 8.53, 40.1], [-2.26, 4.37, 40.1], [-6.48, 6.48, 38.74], [-2.12, 2.13, 38.75], [2.16, 2.17, 38.74], [-0.08, 6.47, 37.37], [-4.19, 6.45, 37.35], [0.0, 2.04, 37.21], [-4.31, 10.84, 37.19], [0.0, 4.31, 35.81], [-4.29, 8.59, 35.81], [0.01, 8.6, 35.8], [-6.53, 8.62, 34.42], [2.27, 4.3, 34.4], [-2.15, 8.5, 34.26], [-2.15, 4.39, 34.25], [-6.45, 6.46, 32.86], [-2.14, 2.14, 32.86], [-6.45, 10.75, 32.86], [-0.08, 6.47, 31.48], [-4.19, 6.45, 31.46], [0.0, 2.04, 31.32], [-4.31, 10.84, 31.3], [-0.03, 4.3, 29.93], [-4.27, 8.6, 29.93], [-0.0, 8.6, 29.91], [-6.54, 8.62, 28.57], [2.26, 4.3, 28.56], [-2.15, 8.5, 28.37], [-2.17, 4.38, 28.35], [-6.33, 6.48, 26.99], [2.05, 6.42, 27.0], [-6.42, 10.76, 27.05], [-0.0, 2.15, 25.51], [-4.29, 10.73, 25.5]], "relaxed_positions_A": [[0.01, 6.44, 7.02], [-1.57, 6.46, 8.94], [1.58, 6.46, 8.95], [-2.15, 4.31, 10.34], [2.15, 4.31, 10.34], [-4.3, 4.32, 11.88], [0.0, 4.28, 11.88], [0.0, 6.45, 13.39], [0.0, 2.15, 13.39], [-2.15, 6.45, 14.91], [-2.15, 2.15, 14.91], [-2.15, 4.3, 16.43], [2.15, 4.3, 16.43], [-4.3, 4.3, 17.95], [0.0, 4.3, 17.95], [0.0, 6.45, 19.48], [0.0, 2.15, 19.48], [-2.15, 6.46, 21.0], [-2.15, 2.18, 20.99], [-2.16, 4.31, 22.52], [2.14, 4.31, 22.49], [-4.31, 12.87, 23.96], [0.01, 4.43, 24.01], [-0.11, 6.47, 25.6], [-4.3, 10.74, 7.02], [-5.87, 10.76, 8.94], [-2.73, 10.77, 8.95], [-6.46, 8.62, 10.34], [-2.15, 8.61, 10.34], [-0.0, 0.02, 11.88], [-4.3, 8.58, 11.88], [-4.3, 10.76, 13.39], [-4.3, 6.45, 13.39], [2.15, 2.15, 14.91], [-6.45, 6.45, 14.91], [-6.45, 8.61, 16.43], [-2.15, 8.61, 16.43], [-8.61, 8.61, 17.95], [-4.3, 8.61, 17.95], [-4.3, 10.76, 19.48], [-4.3, 6.45, 19.48], [-6.45, 10.75, 20.98], [-2.15, 10.73, 20.99], [-6.46, 8.6, 22.49], [-2.15, 8.6, 22.52], [-4.31, 4.35, 24.09], [-4.33, 8.46, 24.03], [-4.16, 6.45, 25.61], [0.04, 6.48, 43.38], [-4.35, 6.42, 43.29], [-0.09, 4.97, 41.38], [-4.23, 7.95, 41.3], [0.02, 8.53, 41.88], [-6.55, 8.64, 40.36], [2.25, 4.3, 40.33], [-2.04, 8.53, 40.1], [-2.26, 4.37, 40.1], [-6.48, 6.48, 38.74], [-2.12, 2.13, 38.75], [2.16, 2.17, 38.74], [-0.08, 6.47, 37.37], [-4.19, 6.45, 37.35], [0.0, 2.04, 37.21], [-4.31, 10.84, 37.19], [0.0, 4.31, 35.81], [-4.29, 8.59, 35.81], [0.01, 8.6, 35.8], [-6.53, 8.62, 34.42], [2.27, 4.3, 34.4], [-2.15, 8.5, 34.26], [-2.15, 4.39, 34.25], [-6.45, 6.46, 32.86], [-2.14, 2.14, 32.86], [-6.45, 10.75, 32.86], [-0.08, 6.47, 31.48], [-4.19, 6.45, 31.46], [0.0, 2.04, 31.32], [-4.31, 10.84, 31.3], [-0.03, 4.3, 29.93], [-4.27, 8.6, 29.93], [-0.0, 8.6, 29.91], [-6.54, 8.62, 28.57], [2.26, 4.3, 28.56], [-2.15, 8.5, 28.37], [-2.17, 4.38, 28.35], [-6.33, 6.48, 26.99], [2.05, 6.42, 27.0], [-6.42, 10.76, 27.05], [-0.0, 2.15, 25.51], [-4.29, 10.73, 25.5]], "largest_force_eV_per_A": 0.045}, "notes_on_the_results": {"warnings": ["ZnTe's bare levels, and so the dipole, are those of its partly filled plane, and may be far from a real surface's. So may the line-up, where the crystals hardly bond.", "ZnAl₂Te₄'s bare levels, and so the dipole, are those of its partly filled plane, and may be far from a real surface's. So may the line-up, where the crystals hardly bond.", "The joined cell has rearranged, moving an atom of Te in ZnTe by 4.3 Å, and another search could end elsewhere."]}, "run_times": ["structure search with the learned potential PET-MAD and D3 (90 atoms): 230 s on 16 vCPUs (AMD EPYC).", "r²SCAN+rVV10 potentials and edges of a bulk crystal in our DFT code, 2 runs (2 to 7 atoms): 4 to 11 s each on 16 vCPUs (AMD EPYC, Intel Xeon).", "HSE06 band edges of a bulk crystal in our DFT code, 2 runs (2 to 7 atoms): 9 to 26 s each on 16 vCPUs (AMD EPYC, Intel Xeon).", "r²SCAN+rVV10 relaxation of a slab in our DFT code, 5 runs (42 to 90 atoms): 36 to 288 s each on 16 vCPUs (AMD EPYC, Intel Xeon).", "r²SCAN+rVV10 single point of a slab in our DFT code, 5 runs (42 to 90 atoms): 24 to 111 s each on 16 vCPUs (AMD EPYC, Intel Xeon)."]}